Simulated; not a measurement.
{"series": "The cleavage of B2 crystals on (1 1 0), with B between sites, 1 in 4 cells", "what_changes": "the crystal", "about": "These values are gathered from the members' own records, and the series may have further members that aren't given here. A pair of members is compared in the methods that have both. The methods disagree on it if two put it in opposite orders, each by more than any stated margin, and it's otherwise too close to tell if one is within that margin. Signs are counted likewise. A percentage is null where the mean size is within the margin. Agreement between methods doesn't show that they're right.", "quantities": [{"quantity": "the change in the relaxed work of separation, in eV for each guest", "methods_and_checks": ["The work of separation is the energy to part the crystal at a cut, per unit area, and so is the sum of the two new faces' energies. The rigid one moves the two sides apart with no atom relaxed, and the traction is its slope with the opening. The relaxed work's change for each guest is the guest's energy on the new face less that in the crystal, which is the segregation energy in Rice and Wang's theory of embrittlement. A negative one weakens the crystal. The number of guests is fixed, as in a fast fracture, and every cell is neutral. r²SCAN relaxed a member in VASP 6.6.1 (a patched build), and any other functional is a single point on its structures, strained to its own lattice but for HSE06 and r²SCAN+rVV10. Values of this sort haven't been checked against measurements."], "members": [{"member": "NiAl", "r2SCAN": -1.97, "PBEsol": -1.72, "RPBE": -1.64, "r2SCAN+rVV10": -1.97}, {"member": "RuAl", "note": "From either of two starts, a single point for PBEsol's value kept under half the moments of the state that it repeats, so it may be another magnetic state's. From either of two starts, a single point for RPBE's value kept under half the moments of the state that it repeats, so it may be another magnetic state's. r²SCAN gave the host's atoms at the faces moments of up to 0.6 μB, though the crystal isn't a magnet. It tends to overstate metals' magnetism. ", "r2SCAN": -1.01, "PBEsol": -0.99, "RPBE": -0.9, "r2SCAN+rVV10": -1.02}], "agreement": {"margin": 0.03, "all methods": {"on_each_member's_sign": {"agree": 2, "disagree": 0}, "on_each_pair's_order": {"agree": 1, "disagree": 0}}, "PBEsol against r2SCAN": {"on_each_member's_sign": {"agree": 2, "disagree": 0}, "on_each_pair's_order": {"agree": 1, "disagree": 0}, "mean_difference": 0.135, "mean_absolute_difference_as_percent_of_the_mean_size": 9.1, "mean_absolute_difference_in_changes_between_members_as_percent_of_their_mean_size": 24.0}, "RPBE against r2SCAN": {"on_each_member's_sign": {"agree": 2, "disagree": 0}, "on_each_pair's_order": {"agree": 1, "disagree": 0}, "mean_difference": 0.22, "mean_absolute_difference_as_percent_of_the_mean_size": 14.8, "mean_absolute_difference_in_changes_between_members_as_percent_of_their_mean_size": 22.9}, "r2SCAN+rVV10 against r2SCAN": {"on_each_member's_sign": {"agree": 2, "disagree": 0}, "on_each_pair's_order": {"agree": 1, "disagree": 0}, "mean_difference": -0.005, "mean_absolute_difference_as_percent_of_the_mean_size": 0.3, "mean_absolute_difference_in_changes_between_members_as_percent_of_their_mean_size": 1.0}}}, {"quantity": "the change in the peak of the rigid traction, in per cent", "methods_and_checks": ["The work of separation is the energy to part the crystal at a cut, per unit area, and so is the sum of the two new faces' energies. The rigid one moves the two sides apart with no atom relaxed, and the traction is its slope with the opening. The relaxed work's change for each guest is the guest's energy on the new face less that in the crystal, which is the segregation energy in Rice and Wang's theory of embrittlement. A negative one weakens the crystal. The number of guests is fixed, as in a fast fracture, and every cell is neutral. r²SCAN relaxed a member in VASP 6.6.1 (a patched build), and any other functional is a single point on its structures, strained to its own lattice but for HSE06 and r²SCAN+rVV10. Values of this sort haven't been checked against measurements."], "members": [{"member": "NiAl", "r2SCAN": -0.4, "PBEsol": 0.9, "RPBE": 1.3, "r2SCAN+rVV10": -0.1}, {"member": "RuAl", "note": "From either of two starts, a single point for PBEsol's value kept under half the moments of the state that it repeats, so it may be another magnetic state's. From either of two starts, a single point for RPBE's value kept under half the moments of the state that it repeats, so it may be another magnetic state's. r²SCAN gave the host's atoms at the faces moments of up to 0.6 μB, though the crystal isn't a magnet. It tends to overstate metals' magnetism. ", "r2SCAN": 3.8, "PBEsol": 5.4, "RPBE": 5.6, "r2SCAN+rVV10": 3.7}], "agreement": {"margin": 1.0, "all methods": {"on_each_member's_sign": {"agree": 1, "disagree": 0, "too_close_to_tell": 1}, "on_each_pair's_order": {"agree": 1, "disagree": 0}}, "PBEsol against r2SCAN": {"on_each_member's_sign": {"agree": 1, "disagree": 0, "too_close_to_tell": 1}, "on_each_pair's_order": {"agree": 1, "disagree": 0}, "mean_difference": 1.45, "mean_absolute_difference_as_percent_of_the_mean_size": 69.0, "mean_absolute_difference_in_changes_between_members_as_percent_of_their_mean_size": 7.1}, "RPBE against r2SCAN": {"on_each_member's_sign": {"agree": 1, "disagree": 0, "too_close_to_tell": 1}, "on_each_pair's_order": {"agree": 1, "disagree": 0}, "mean_difference": 1.75, "mean_absolute_difference_as_percent_of_the_mean_size": 83.3, "mean_absolute_difference_in_changes_between_members_as_percent_of_their_mean_size": 2.4}, "r2SCAN+rVV10 against r2SCAN": {"on_each_member's_sign": {"agree": 1, "disagree": 0, "too_close_to_tell": 1}, "on_each_pair's_order": {"agree": 1, "disagree": 0}, "mean_difference": 0.1, "mean_absolute_difference_as_percent_of_the_mean_size": 9.5, "mean_absolute_difference_in_changes_between_members_as_percent_of_their_mean_size": 9.5}}}]}